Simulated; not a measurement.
{"formula": "Mn5Al", "space_group": "Cmmm", "property": "plasma frequency and Fermi velocity", "method": {"name": "r²SCAN", "program": "The DFT code and BoltzTraP2 26.3.1", "known_error": "In our tests on 28 metals, its plasma frequencies missed the measured ones by 13% in the median and were mostly too high, most of all in the magnets Fe and FeSn, at 1.7 and 2.6 times the measured."}, "notes": ["BoltzTraP2 interpolated the bands from 3623 irreducible k-points. The sums over the Fermi surface are at 300 K, without spin–orbit coupling. The plasma frequency is Drude's, unscreened. All electrons are taken to have one mean free path λ, which isn't calculated. Correlations that make electrons heavier are left out.", "These are the figures of the magnetic order that is given, and can change much with that order.", "The remaining notes are on the crystal's structure and ground state.", "r²SCAN can give a metal moments that are too large, or that the real one lacks, and can choose the wrong order.", "r²SCAN's large moments on Mn made several metals' volumes over 5% too large in our tests."], "caution": "The crystal's structure or ground state is in some doubt; see the notes after the results.", "structure": {"cell": {"a": 4.358, "b": 9.27, "c": 4.367}, "sites": [["Mn", "2a", 0, 0, 0], ["Mn", "4i", 0, 0.3326, 0], ["Mn", "4j", 0, 0.1732, 0.5], ["Al", "2c", 0.5, 0, 0.5]], "relaxed_in": "r²SCAN", "starting_structure": "a guess, made by putting other elements into a known structure and scaling its cell"}, "values": {"plasma_frequency_eV": 3.58, "rms_fermi_velocity_1e5_m_per_s": 3.43, "resistivity_times_mean_free_path_1e-16_ohm_m2": 14.2, "lowest_plasma_frequency_eV": 3.57, "highest_plasma_frequency_eV": 3.6, "resistivity_times_mean_free_path_along_best_axis_1e-16_ohm_m2": 13.4, "resistivity_times_mean_free_path_along_worst_axis_1e-16_ohm_m2": 14.8}, "ground_state": {"method": "r²SCAN", "program": "dft", "energy_above_hull_meV_per_atom": 17, "magnetic_order": "antiferromagnetic"}, "notes_on_the_results": {"notes": ["The plasma frequency is 3.60 eV along b, 3.58 along c and 3.57 along a, with a root mean square of 3.58.", "The resistivity times λ is 13.4 × 10⁻¹⁶ Ω m² along b, 14.5 along c and 14.8 along a, with a harmonic mean of 14.2.", "The remaining notes are on the crystal's structure and ground state.", "The crystal's relaxation moved far from the starting structure."]}, "run_times": {"this_property": ["r²SCAN single point with band energies, 17 runs (12 atoms, 486 k-points, spin-polarised): from 13 s (bands at 90 k-points) to 37 s (bands at 512 k-points) on 16 vCPUs (AMD EPYC), summing to 8.4 min.", "BoltzTraP2, band interpolation and Boltzmann transport, 4 runs (12 atoms, 18 bands): from 4 s (216 irreducible k-points) to 15 s (1,331 irreducible k-points) on 4 vCPUs (AMD EPYC), summing to 31 s.", "BoltzTraP2, band interpolation and Boltzmann transport (12 atoms, 18 bands, 3,623 irreducible k-points): 70 s on 32 vCPUs (AMD EPYC).", "Together these used 2.9 vCPU-hours."]}}